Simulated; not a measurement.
{"material": "I4₁/amd Sn(110) on Imma SiB₃(010)", "family": "metals on semiconductors and insulators", "design": {"substrate": "SiB3", "film": "Sn", "fit": 1}, "method": "One abrupt interface between two stoichiometric slabs in vacuum, at 0 K, with the film strained to the substrate. Indices are on the axes of each space group's standard setting. Each crystal was relaxed beforehand in r²SCAN+rVV10 in VASP. The learned potential PET-MAD ranked its faces and endings, and with D3 chose the arrangement, and but for magnetic metals and some other magnets set the film's thinning and inner displacements and each slab's far face, which DFT holds as they are. r²SCAN+rVV10 in our DFT code (PAW, 480 eV, dipole correction) relaxed up to 6 Å on each side of the interface, and the same atoms of each slab alone, for up to three pairs of endings. The values are those of the pair with the highest work of separation less the cost of its two cuts, which is the potential's less what the bare slabs gain in DFT. Band edges are those of the unstrained bulk crystals in HSE06, plus any spin–orbit shift from r²SCAN in VASP, lined up by the atoms' potentials in each slab's middle, and followed to the interface along any field there.", "check_against_measurements": {"summary": "The barriers were compared with published measurements on 249 pairs, whatever face was measured and with a pair's two barriers related by its measured gap, and were 0.45 eV off for electrons and 0.53 for holes (root mean square), with the largest misses on wide gaps. Their differences between two substrates under one metal beat predicting none, though for electrons only narrowly without the gaps of over 5 eV, but those between two metals on one substrate didn't: they were 0.44 eV off against 0.38, though 70% of those measured at 0.2 eV or more had the right sign. The works were compared with those of 62 pairs, mostly from liquid drops on ceramics or glass and then raised by 28% (the median by which the solid metals' calculated surface energies exceed their liquids' measured surface tensions), and were 0.76 J/m² too high on average, most of all on nitrides, SiC and diamond, and their differences were worse than predicting none (1.04 against 0.54 J/m²). The dipole is unchecked. Where two metals' barriers were calculated to differ by 0.65 eV or more, the measured difference was typically a third of that, so a ranking of metals is the calculation's, and may not hold in real contacts. The 25 electron barriers that were calculated at 0.6 eV or less, with 1.5 eV or more for holes, were 0.5 eV too low on average. About a fifth of the library was added after this comparison: most of its magnets, ordered alloys and semimetals, every crystal of over 24 atoms, and those with Pr, Nd or a noble gas. Eleven electron barriers with those metals, seven of them Cr's, were then 0.77 eV off, or 0.43 without Cr on BN, which was 2.2 eV too low. Three more were stopped unfinished.", "properties": {"electron barrier": {"bar": "missed, with an error in a change of substrate of 0.63 eV, against a bar of 0.40 and 1.31 for predicting no change", "least_change_taken_as_resolved": "0.65 eV"}, "hole barrier": {"bar": "missed, with an error in a change of substrate of 0.80 eV, against a bar of 0.40 and 1.71 for predicting no change", "least_change_taken_as_resolved": "0.8 eV"}}, "failed": {"a barrier's change between two metals on one substrate": "an error of 0.44 eV, against a bar of 0.40 and 0.38 for predicting no change", "work of separation": "an error in a change of 1.04 J/m², against a bar of 0.45 and 0.54 for predicting no change"}}, "known_limit": "Against measurements of liquid metals on crystals with a gap, this method's works of separation did worse than predicting no change. They are those of ideal, clean faces, and can be many times the measured ones, above all on diamond, SiC and nitrides. Our DFT code often warns that a k-mesh, which is shifted off Γ, lacks the crystal's symmetry. For 107 bulk crystals with that warning, the HSE06 gaps were within 0.1 eV of VASP's. Its effect on the slabs is untested.", "warnings": ["Only those faces of SiB₃ that have small cells were tried, so it may have one of lower energy.", "Nothing tests how far the two crystals would react in time, or whether this interface could be grown. Other faces, endings or oxygen contents can give very different values."], "caution": "Some of these results are doubtful; see the notes after them.", "substrate": {"formula": "SiB3", "space_group": "Imma", "lattice_lengths_A": [8.352, 12.542, 6.2], "face": "(010)", "cells_in_the_ending": 1, "outer_planes_before_relaxing": "Si₂, Si₂ at 1.2 Å, B₄ at 1.7 Å, B₄ at 2.2 Å (the cut goes through a plane of Si₄, and leaves it partly filled, with Si₂)", "on_the_relaxed_bare_face": "each element's outermost atom lies at a depth of 0.0 Å for Si and 1.9 Å for B", "hse06_gap_eV": 2.19, "r2scan_rvv10_gap_without_spin_orbit_coupling_eV": 1.53, "spin_orbit_coupling_included": false, "bare_ionisation_energy_eV": 6.86, "bare_electron_affinity_eV": 4.67}, "film": {"formula": "Sn", "space_group": "I4_1/amd", "lattice_lengths_A": [5.836, 5.836, 3.185], "face": "(110)", "cells_in_the_ending": 1, "outer_planes_before_relaxing": "Sn, Sn at 2.1 Å", "note": "The lattice lengths are the unstrained crystal's, and the bare levels the strained film's.", "bare_work_function_eV": 4.57}, "fit": "4 cells of Sn(110) on 1 of SiB₃(010), with [001] along [001], in 51.8 Å² and 152 atoms; the film is strained by +1.2% and −2.7% in the plane and +0.6% along its normal", "values": {"electron_barrier_eV": 1.38, "hole_barrier_eV": 0.81, "work_of_separation_J_per_m2": 2.13, "shortest_distance_across_A": 2.27, "interface_dipole_eV": -1.49}, "standard_errors": {"electron_barrier_eV": 0.09, "hole_barrier_eV": 0.09, "interface_dipole_eV": 0.09}, "definitions": {"electron_barrier_eV": "The substrate's conduction edge less the Fermi level.", "hole_barrier_eV": "The Fermi level less the substrate's valence edge.", "work_of_separation_J_per_m2": "The energy to part the interface into two relaxed slabs, with the film still strained.", "shortest_distance_across_A": "The shortest distance between an atom of the substrate and one of the film.", "interface_dipole_eV": "How far joining raises the film's levels against the substrate's, from where a common vacuum level puts them.", "standard_errors": "Rough allowances for tied endings, a field in a slab, charge in r²SCAN's bands or a semimetal's gap on the k-mesh. They aren't statistical, and leave out the method's own error."}, "search": ["the learned potential PET-MAD, with D3's dispersion, relaxed 32 placings, and has a work of separation of 2.30 J/m² for this one", "SiB₃ ends, before relaxing and in one cell of its face, in Si₂, Si₂ at 1.2 Å, B₄ at 1.7 Å, B₄ at 2.2 Å (the cut goes through a plane of Si₄, and leaves it partly filled, with Si₂)", "Sn ends, before relaxing and in one cell of its face, in Sn, Sn at 2.1 Å"], "other_endings": [], "bonding": "shortest distance across 2.27 Å (Sn–B, the film's atom first); contacts within 1.17 times their covalent radii and 0.7 Å of both atoms' shortest: Sn–B 3.9 per nm² at 2.27 Å, Sn–Si 7.7 per nm² at 2.59–2.60 Å", "structure": {"cell_A": [[6.2, 0.0, 0.0], [0.0, 8.352, 0.0], [0.0, 0.0, 50.4]], "symbols": "Si Si Si Si B B B B B B B B B B B B B B B B B B B B B B B B Si Si Si Si Si Si Si Si B B B B B B B B B B B B B B B B B B B B B B B B Si Si Si Si Si Si Si Si B B B B B B B B B B B B B B B B B B B B B B B B Si Si Si Si Si Si Si Si B B B B B B B B B B B B B B B B B B B B B B B B Si Si Si Si Sn Sn Sn Sn Sn Sn Sn Sn Sn Sn Sn Sn Sn Sn Sn Sn Sn Sn Sn Sn Sn Sn Sn Sn", "substrate_atoms": 128, "positions_from_the_learned_potential_A": [[3.73, 2.21, 7.08], [6.02, 2.19, 6.68], [3.08, 4.14, 8.03], [6.2, 0.41, 8.07], [6.16, 3.22, 8.56], [3.13, 7.54, 8.69], [6.15, 4.95, 8.73], [3.14, 0.93, 8.56], [1.4, 4.17, 9.04], [1.7, 0.03, 9.03], [4.74, 4.17, 9.14], [4.54, 8.35, 9.14], [0.97, 2.71, 9.98], [2.12, 6.89, 9.94], [0.94, 5.65, 9.95], [2.14, 1.47, 9.98], [5.24, 5.65, 10.02], [4.07, 1.46, 10.04], [5.23, 2.71, 10.06], [4.06, 6.88, 10.01], [1.43, 4.19, 10.86], [1.66, 8.35, 10.85], [4.81, 4.18, 10.95], [4.48, 8.33, 10.94], [0.03, 5.11, 11.41], [3.07, 0.9, 11.41], [0.03, 3.27, 11.41], [3.06, 7.42, 11.4], [3.11, 4.18, 11.94], [6.18, 8.35, 11.93], [0.39, 6.11, 13.12], [2.71, 6.42, 13.12], [0.39, 2.24, 13.12], [2.71, 1.94, 13.12], [6.18, 0.0, 14.32], [3.12, 4.18, 14.32], [3.08, 7.43, 14.84], [0.02, 3.25, 14.84], [3.08, 0.93, 14.84], [0.02, 5.1, 14.84], [4.49, 0.0, 15.32], [4.81, 4.18, 15.32], [1.68, 0.0, 15.39], [1.42, 4.18, 15.39], [4.06, 6.89, 16.24], [5.24, 2.71, 16.24], [4.06, 1.46, 16.24], [5.24, 5.64, 16.24], [2.14, 1.46, 16.28], [0.96, 5.64, 16.28], [2.14, 6.89, 16.28], [0.96, 2.71, 16.28], [4.52, 0.0, 17.12], [4.78, 4.18, 17.12], [1.71, 0.0, 17.19], [1.39, 4.18, 17.19], [3.12, 0.93, 17.67], [6.18, 5.1, 17.67], [3.12, 7.43, 17.67], [6.18, 3.25, 17.67], [0.02, 0.0, 18.2], [3.08, 4.18, 18.2], [3.49, 1.94, 19.39], [5.81, 2.24, 19.39], [3.49, 6.42, 19.39], [5.81, 6.11, 19.39], [3.08, 4.18, 20.59], [0.02, 0.0, 20.59], [6.18, 3.25, 21.11], [3.12, 7.43, 21.11], [6.18, 5.1, 21.11], [3.12, 0.93, 21.11], [1.39, 4.18, 21.59], [1.71, 0.0, 21.59], [4.78, 4.18, 21.66], [4.52, 0.0, 21.66], [0.96, 2.71, 22.51], [2.14, 6.89, 22.51], [0.96, 5.64, 22.51], [2.14, 1.46, 22.51], [5.24, 5.64, 22.55], [4.06, 1.46, 22.55], [5.24, 2.71, 22.55], [4.06, 6.89, 22.55], [1.42, 4.18, 23.4], [1.68, 0.0, 23.4], [4.81, 4.18, 23.46], [4.49, 0.0, 23.46], [0.02, 5.1, 23.94], [3.08, 0.93, 23.94], [0.02, 3.25, 23.94], [3.08, 7.43, 23.94], [3.12, 4.18, 24.47], [6.18, 0.0, 24.47], [0.39, 6.11, 25.66], [2.71, 6.42, 25.66], [0.39, 2.24, 25.66], [2.71, 1.94, 25.66], [6.18, 0.01, 26.86], [3.12, 4.17, 26.86], [3.07, 7.44, 27.37], [0.03, 3.24, 27.38], [3.07, 0.94, 27.38], [0.02, 5.09, 27.37], [4.47, 0.01, 27.85], [4.82, 4.16, 27.85], [1.67, 0.01, 27.92], [1.42, 4.17, 27.92], [4.06, 6.89, 28.75], [5.25, 2.71, 28.78], [4.05, 1.47, 28.78], [5.23, 5.64, 28.75], [2.14, 1.46, 28.83], [0.96, 5.64, 28.79], [2.13, 6.89, 28.8], [0.96, 2.72, 28.83], [4.53, 0.02, 29.63], [4.77, 4.16, 29.63], [1.69, 8.34, 29.71], [1.4, 4.19, 29.71], [3.12, 0.87, 30.2], [6.16, 5.07, 30.18], [3.13, 7.46, 30.18], [6.18, 3.31, 30.19], [6.18, 8.31, 30.76], [3.11, 4.22, 30.75], [3.47, 6.26, 31.76], [5.84, 6.27, 31.76], [5.43, 4.18, 43.72], [6.2, 6.28, 41.74], [0.77, 4.19, 39.6], [4.7, 6.26, 37.68], [5.68, 3.35, 34.73], [1.55, 6.24, 33.53], [3.88, 0.01, 43.72], [4.65, 2.1, 41.74], [5.42, 0.01, 39.6], [3.17, 2.05, 37.53], [3.62, 0.83, 34.73], [0.06, 2.15, 32.14], [2.33, 4.18, 43.72], [3.1, 6.28, 41.74], [3.87, 4.19, 39.6], [1.6, 6.26, 37.54], [2.31, 4.21, 35.51], [4.65, 6.28, 34.61], [0.78, 0.01, 43.72], [1.55, 2.1, 41.74], [2.32, 0.01, 39.6], [0.02, 2.12, 37.52], [0.8, 8.29, 35.51], [3.04, 2.03, 32.14]], "relaxed_positions_A": [[3.73, 2.21, 7.08], [6.02, 2.19, 6.68], [3.08, 4.14, 8.03], [6.2, 0.41, 8.07], [6.16, 3.22, 8.56], [3.13, 7.54, 8.69], [6.15, 4.95, 8.73], [3.14, 0.93, 8.56], [1.4, 4.17, 9.04], [1.7, 0.03, 9.03], [4.74, 4.17, 9.14], [4.54, 8.35, 9.14], [0.97, 2.71, 9.98], [2.12, 6.89, 9.94], [0.94, 5.65, 9.95], [2.14, 1.47, 9.98], [5.24, 5.65, 10.02], [4.07, 1.46, 10.04], [5.23, 2.71, 10.06], [4.06, 6.88, 10.01], [1.43, 4.19, 10.86], [1.66, 8.35, 10.85], [4.81, 4.18, 10.95], [4.48, 8.33, 10.94], [0.03, 5.11, 11.41], [3.07, 0.9, 11.41], [0.03, 3.27, 11.41], [3.06, 7.42, 11.4], [3.11, 4.18, 11.94], [6.18, 8.35, 11.93], [0.39, 6.11, 13.12], [2.71, 6.42, 13.12], [0.39, 2.24, 13.12], [2.71, 1.94, 13.12], [6.18, 0.0, 14.32], [3.12, 4.18, 14.32], [3.08, 7.43, 14.84], [0.02, 3.25, 14.84], [3.08, 0.93, 14.84], [0.02, 5.1, 14.84], [4.49, 0.0, 15.32], [4.81, 4.18, 15.32], [1.68, 0.0, 15.39], [1.42, 4.18, 15.39], [4.06, 6.89, 16.24], [5.24, 2.71, 16.24], [4.06, 1.46, 16.24], [5.24, 5.64, 16.24], [2.14, 1.46, 16.28], [0.96, 5.64, 16.28], [2.14, 6.89, 16.28], [0.96, 2.71, 16.28], [4.52, 0.0, 17.12], [4.78, 4.18, 17.12], [1.71, 0.0, 17.19], [1.39, 4.18, 17.19], [3.12, 0.93, 17.67], [6.18, 5.1, 17.67], [3.12, 7.43, 17.67], [6.18, 3.25, 17.67], [0.02, 0.0, 18.2], [3.08, 4.18, 18.2], [3.49, 1.94, 19.39], [5.81, 2.24, 19.39], [3.49, 6.42, 19.39], [5.81, 6.11, 19.39], [3.08, 4.18, 20.59], [0.02, 0.0, 20.59], [6.18, 3.25, 21.11], [3.12, 7.43, 21.11], [6.18, 5.1, 21.11], [3.12, 0.93, 21.11], [1.39, 4.18, 21.59], [1.71, 0.0, 21.59], [4.78, 4.18, 21.66], [4.52, 0.0, 21.66], [0.96, 2.71, 22.51], [2.14, 6.89, 22.51], [0.96, 5.64, 22.51], [2.14, 1.46, 22.51], [5.24, 5.64, 22.55], [4.06, 1.46, 22.55], [5.24, 2.71, 22.55], [4.06, 6.89, 22.55], [1.42, 4.18, 23.4], [1.68, 0.0, 23.4], [4.81, 4.18, 23.46], [4.49, 0.0, 23.46], [0.02, 5.1, 23.94], [3.08, 0.93, 23.94], [0.02, 3.25, 23.94], [3.08, 7.43, 23.94], [3.12, 4.18, 24.47], [6.18, 0.0, 24.47], [0.39, 6.11, 25.66], [2.71, 6.42, 25.66], [0.39, 2.24, 25.66], [2.71, 1.94, 25.66], [6.18, 0.01, 26.86], [3.12, 4.17, 26.86], [3.08, 7.43, 27.38], [0.02, 3.23, 27.39], [3.08, 0.94, 27.39], [0.02, 5.1, 27.38], [4.48, 0.01, 27.86], [4.82, 4.16, 27.86], [1.68, 0.01, 27.92], [1.42, 4.17, 27.92], [4.07, 6.89, 28.76], [5.24, 2.71, 28.79], [4.06, 1.47, 28.79], [5.23, 5.64, 28.76], [2.14, 1.46, 28.84], [0.96, 5.64, 28.8], [2.14, 6.89, 28.8], [0.96, 2.71, 28.84], [4.53, 0.01, 29.65], [4.76, 4.17, 29.65], [1.69, 8.33, 29.72], [1.41, 4.2, 29.72], [3.12, 0.86, 30.2], [6.17, 5.08, 30.19], [3.13, 7.45, 30.19], [6.18, 3.32, 30.2], [6.2, 8.3, 30.79], [3.1, 4.23, 30.79], [3.46, 6.28, 31.79], [5.84, 6.25, 31.79], [5.47, 4.17, 43.82], [6.24, 6.26, 41.84], [0.81, 4.17, 39.7], [4.69, 6.26, 37.79], [5.64, 3.27, 34.79], [1.55, 6.25, 33.55], [3.92, -0.01, 43.82], [4.69, 2.08, 41.84], [5.46, -0.01, 39.7], [3.17, 2.08, 37.66], [3.67, 0.91, 34.79], [0.04, 2.16, 32.15], [2.37, 4.17, 43.82], [3.14, 6.26, 41.84], [3.91, 4.17, 39.7], [1.59, 6.26, 37.56], [2.25, 4.15, 35.53], [4.65, 6.27, 34.75], [0.82, -0.01, 43.82], [1.59, 2.08, 41.84], [2.36, -0.01, 39.7], [-0.01, 2.08, 37.66], [0.89, 8.35, 35.54], [3.06, 2.02, 32.14]], "largest_force_eV_per_A": 0.037}, "notes_on_the_results": {"warnings": ["The slab of SiB₃ carries a field, by which its levels are put 0.59 eV higher at the interface than in its middle. The values are less sure for that.", "Alone, the slab of SiB₃ has states deep in its gap, as a face that isn't fully reconstructed does. Its bare levels, the dipole and the work may therefore be far from a real surface's, and so may the line-up where the crystals hardly bond.", "The joined cell has rearranged, moving an atom of Sn in Sn by 2.0 Å, and another search could end elsewhere.", "In the joined cell, through much of the slab of Sn, some distances between neighbours have changed by about 0.5 Å beyond any strain, so it may no longer have the structure that is named."]}, "run_times": ["structure search with the learned potential PET-MAD and D3 (152 atoms): 398 s on 16 vCPUs (AMD EPYC).", "r²SCAN+rVV10 potentials and edges of a bulk crystal in our DFT code (32 atoms): 14 s on 16 vCPUs (AMD EPYC).", "HSE06 band edges of a bulk crystal in our DFT code (32 atoms): 16 s on 16 vCPUs (Intel Xeon).", "r²SCAN+rVV10 relaxation of a slab in our DFT code, 3 runs (24 to 152 atoms): 240 to 361 s each on 16 vCPUs (Intel Xeon).", "r²SCAN+rVV10 single point of a slab in our DFT code, 3 runs (24 to 152 atoms): 20 to 196 s each on 16 vCPUs (AMD EPYC, Intel Xeon)."]}